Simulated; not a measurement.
{"series": "The 180° wall on (010), with the tetragonal pattern reversed and the polar layers in register, which is locally Pbca, moving so that the threefold oxygens pass through the cations' plane, into the next tetrahedron along c, with Ta in place of a cation, with a charge of +1, at (0, 0, 0) of the non-polar parent's cell, in a supercell of 168 sites", "what_changes": "the crystal", "about": "These values are gathered from the members' own records, and the series may have further members that aren't given here. A pair of members is compared in the methods that have both. The methods disagree on it if two put it in opposite orders, each by more than any stated margin, and it's otherwise too close to tell if one is within that margin. Signs are counted likewise. A percentage is null where the mean size is within the margin. Agreement between methods doesn't show that they're right.", "quantities": [{"quantity": "the defect's binding energy to the wall, in eV", "methods_and_checks": ["Plane-wave PAW DFT at 0 K in the DFT code. The structures are r²SCAN+rVV10's, and the other methods are single points on those, scaled to their own lattices. No measured binding energy was found. In cells of 1.5 to 2.25 times the area, those of 54 cases in wurtzites changed on average by 7% of their mean size (one more took another form), three in PbTiO₃ by 27% and nine in HfO₂ by 23%."], "members": [{"member": "HfO₂", "r²SCAN+rVV10": -0.004, "r²SCAN": -0.006, "PBEsol": -0.005, "LDA": -0.003, "HSE06": -0.007}, {"member": "Hf₀.₅Zr₀.₅O₂ (ordered, in planes that alternate along c)", "r²SCAN+rVV10": -0.004, "r²SCAN": -0.005, "PBEsol": -0.005, "LDA": -0.004, "HSE06": -0.006}, {"member": "ZrO₂", "r²SCAN+rVV10": -0.005, "r²SCAN": -0.006, "PBEsol": -0.005, "LDA": -0.005, "HSE06": -0.006}], "agreement": {"margin": 0.02, "all methods": {"on_each_member's_sign": {"agree": 0, "disagree": 0, "too_close_to_tell": 3}, "on_each_pair's_order": {"agree": 0, "disagree": 0, "too_close_to_tell": 3}}, "r²SCAN against r²SCAN+rVV10": {"on_each_member's_sign": {"agree": 0, "disagree": 0, "too_close_to_tell": 3}, "on_each_pair's_order": {"agree": 0, "disagree": 0, "too_close_to_tell": 3}, "mean_difference": -0.00133, "mean_absolute_difference_as_percent_of_the_mean_size": null, "mean_absolute_difference_in_changes_between_members_as_percent_of_their_mean_size": null}, "PBEsol against r²SCAN+rVV10": {"on_each_member's_sign": {"agree": 0, "disagree": 0, "too_close_to_tell": 3}, "on_each_pair's_order": {"agree": 0, "disagree": 0, "too_close_to_tell": 3}, "mean_difference": -0.000667, "mean_absolute_difference_as_percent_of_the_mean_size": null, "mean_absolute_difference_in_changes_between_members_as_percent_of_their_mean_size": null}, "LDA against r²SCAN+rVV10": {"on_each_member's_sign": {"agree": 0, "disagree": 0, "too_close_to_tell": 3}, "on_each_pair's_order": {"agree": 0, "disagree": 0, "too_close_to_tell": 3}, "mean_difference": 0.000333, "mean_absolute_difference_as_percent_of_the_mean_size": null, "mean_absolute_difference_in_changes_between_members_as_percent_of_their_mean_size": null}, "HSE06 against r²SCAN+rVV10": {"on_each_member's_sign": {"agree": 0, "disagree": 0, "too_close_to_tell": 3}, "on_each_pair's_order": {"agree": 0, "disagree": 0, "too_close_to_tell": 3}, "mean_difference": -0.002, "mean_absolute_difference_as_percent_of_the_mean_size": null, "mean_absolute_difference_in_changes_between_members_as_percent_of_their_mean_size": null}}}, {"quantity": "the barrier of the step through the defect, as the mean of its two directions, less the clean wall's, in eV", "methods_and_checks": ["Plane-wave PAW DFT at 0 K in the DFT code. The structures are r²SCAN+rVV10's, and the other methods are single points on those, scaled to their own lattices. These barriers are for a periodic cell, and none has been checked against a measurement. In AlN eight defects' effects on one changed by 100% of their mean size, on average, in a cell of twice the area."], "members": [{"member": "HfO₂", "r²SCAN+rVV10": 0.094, "r²SCAN": 0.083, "PBEsol": 0.098, "LDA": 0.115, "HSE06": 0.09}, {"member": "Hf₀.₅Zr₀.₅O₂ (ordered, in planes that alternate along c)", "r²SCAN+rVV10": 0.098, "r²SCAN": 0.087, "PBEsol": 0.101, "LDA": 0.119, "HSE06": 0.09}, {"member": "ZrO₂", "r²SCAN+rVV10": 0.132, "r²SCAN": 0.118, "PBEsol": 0.135, "LDA": 0.152, "HSE06": 0.123}], "agreement": {"margin": 0.02, "all methods": {"on_each_member's_sign": {"agree": 3, "disagree": 0}, "on_each_pair's_order": {"agree": 2, "disagree": 0, "too_close_to_tell": 1}}, "r²SCAN against r²SCAN+rVV10": {"on_each_member's_sign": {"agree": 3, "disagree": 0}, "on_each_pair's_order": {"agree": 2, "disagree": 0, "too_close_to_tell": 1}, "mean_difference": -0.012, "mean_absolute_difference_as_percent_of_the_mean_size": 11.1, "mean_absolute_difference_in_changes_between_members_as_percent_of_their_mean_size": 7.9}, "PBEsol against r²SCAN+rVV10": {"on_each_member's_sign": {"agree": 3, "disagree": 0}, "on_each_pair's_order": {"agree": 2, "disagree": 0, "too_close_to_tell": 1}, "mean_difference": 0.00333, "mean_absolute_difference_as_percent_of_the_mean_size": 3.1, "mean_absolute_difference_in_changes_between_members_as_percent_of_their_mean_size": 2.6}, "LDA against r²SCAN+rVV10": {"on_each_member's_sign": {"agree": 3, "disagree": 0}, "on_each_pair's_order": {"agree": 2, "disagree": 0, "too_close_to_tell": 1}, "mean_difference": 0.0207, "mean_absolute_difference_as_percent_of_the_mean_size": 19.1, "mean_absolute_difference_in_changes_between_members_as_percent_of_their_mean_size": 2.6}, "HSE06 against r²SCAN+rVV10": {"on_each_member's_sign": {"agree": 3, "disagree": 0}, "on_each_pair's_order": {"agree": 2, "disagree": 0, "too_close_to_tell": 1}, "mean_difference": -0.007, "mean_absolute_difference_as_percent_of_the_mean_size": 6.5, "mean_absolute_difference_in_changes_between_members_as_percent_of_their_mean_size": 13.2}}}, {"quantity": "the highest climb to pass the defect, in the harder direction, less the clean wall's barrier, in eV", "methods_and_checks": ["Plane-wave PAW DFT at 0 K in the DFT code. The structures are r²SCAN+rVV10's, and the other methods are single points on those, scaled to their own lattices. These barriers are for a periodic cell, and none has been checked against a measurement. In AlN eight defects' effects on one changed by 100% of their mean size, on average, in a cell of twice the area."], "members": [{"member": "HfO₂", "r²SCAN+rVV10": 0.126, "r²SCAN": 0.139, "PBEsol": 0.128, "LDA": 0.137, "HSE06": 0.145}, {"member": "Hf₀.₅Zr₀.₅O₂ (ordered, in planes that alternate along c)", "r²SCAN+rVV10": 0.132, "r²SCAN": 0.129, "PBEsol": 0.133, "LDA": 0.142, "HSE06": 0.136}, {"member": "ZrO₂", "r²SCAN+rVV10": 0.167, "r²SCAN": 0.163, "PBEsol": 0.165, "LDA": 0.173, "HSE06": 0.172}], "agreement": {"margin": 0.02, "all methods": {"on_each_member's_sign": {"agree": 3, "disagree": 0}, "on_each_pair's_order": {"agree": 2, "disagree": 0, "too_close_to_tell": 1}}, "r²SCAN against r²SCAN+rVV10": {"on_each_member's_sign": {"agree": 3, "disagree": 0}, "on_each_pair's_order": {"agree": 2, "disagree": 0, "too_close_to_tell": 1}, "mean_difference": 0.002, "mean_absolute_difference_as_percent_of_the_mean_size": 4.7, "mean_absolute_difference_in_changes_between_members_as_percent_of_their_mean_size": 41.5}, "PBEsol against r²SCAN+rVV10": {"on_each_member's_sign": {"agree": 3, "disagree": 0}, "on_each_pair's_order": {"agree": 2, "disagree": 0, "too_close_to_tell": 1}, "mean_difference": 0.000333, "mean_absolute_difference_as_percent_of_the_mean_size": 1.2, "mean_absolute_difference_in_changes_between_members_as_percent_of_their_mean_size": 9.8}, "LDA against r²SCAN+rVV10": {"on_each_member's_sign": {"agree": 3, "disagree": 0}, "on_each_pair's_order": {"agree": 2, "disagree": 0, "too_close_to_tell": 1}, "mean_difference": 0.009, "mean_absolute_difference_as_percent_of_the_mean_size": 6.4, "mean_absolute_difference_in_changes_between_members_as_percent_of_their_mean_size": 12.2}, "HSE06 against r²SCAN+rVV10": {"on_each_member's_sign": {"agree": 3, "disagree": 0}, "on_each_pair's_order": {"agree": 2, "disagree": 0, "too_close_to_tell": 1}, "mean_difference": 0.00933, "mean_absolute_difference_as_percent_of_the_mean_size": 6.6, "mean_absolute_difference_in_changes_between_members_as_percent_of_their_mean_size": 36.6}}}]}